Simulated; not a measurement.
{"formula": "Sc2P3N7", "space_group": "P-42_1m", "property": "elastic stiffness", "method": {"name": "r²SCAN, from the stresses under strains of about 1% with the atoms relaxed, at 0 K", "program": "dft", "known_error": "In our tests of r²SCAN on semiconductors and insulators without moments, the bulk modulus was typically 6% from the measured one (167 crystals), and the shear modulus 4%, mostly too high (57)."}, "notes": ["The constants are the independent ones, in Voigt's notation, with x along a and y in the plane of a and b.", "The first three moduli are a polycrystal's, as Hill's means of Reuss's and Voigt's bounds, and they give the sound speeds and the Debye temperature. The hydrostatic bulk modulus is a single crystal's, in the limit of zero pressure. The minimum conductivity is Cahill's estimate of what vibrations alone would carry in the same solid fully disordered, at high temperature, and isn't the crystal's.", "An elastically stable crystal can still have unstable vibrations.", "The remaining notes are on the crystal's structure and ground state.", "The gap in r²SCAN is typically 20 to 30% too narrow, by our tests."], "values": {"bulk_modulus_GPa": 196, "shear_modulus_GPa": 118, "young_modulus_GPa": 295, "poisson_ratio": 0.25, "elastically_stable": true, "elastic_constants_GPa": {"C11": 420, "C12": 157, "C13": 66.5, "C33": 364, "C44": 77.9, "C66": 169}, "density_g_per_cm3": 3.74, "hydrostatic_bulk_modulus_GPa": 194, "bulk_modulus_bounds_GPa": [194, 198], "shear_modulus_bounds_GPa": [111, 126], "universal_anisotropy_index": 0.7, "bulk_over_shear_modulus": 1.66, "young_moduli_along_x_y_z_GPa": [357, 357, 349], "linear_compressibilities_along_x_y_z_per_TPa": [1.48, 1.48, 2.21], "longitudinal_sound_speed_km_per_s": 9.73, "transverse_sound_speed_km_per_s": 5.63, "mean_sound_speed_km_per_s": 6.25, "debye_temperature_K": 852, "minimum_lattice_thermal_conductivity_W_per_m_K": 2.5}, "structure": {"cell": {"a": 7.218, "c": 4.793}, "sites": [["Sc", "4e", 0.1567, 0.6567, 0.4794], ["P", "2a", 0, 0, 0], ["P", "4e", 0.3562, 0.8562, 0.0384], ["N", "2c", 0, 0.5, 0.8105], ["N", "4e", 0.359, 0.859, 0.7095], ["N", "8f", 0.0901, 0.1597, 0.801]], "relaxed_in": "r²SCAN", "starting_structure": "a guess, made by putting other elements into another crystal's structure, and relaxing or resizing it with learned potentials"}, "ground_state": {"method": "r²SCAN", "program": "dft", "energy_above_hull_meV_per_atom": 0, "magnetic_order": "none"}, "run_times": {"this_property": ["r²SCAN relaxation in a fixed cell for the elastic constants, 5 runs (24 atoms, 72 k-points): from 13 s (2 steps) to 30 s (5 steps) on 16 vCPUs (AMD EPYC), summing to 1.7 min."]}}